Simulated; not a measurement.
{"material": "amorphous Si₅₂Al₄₈ oxynitride with 15% N", "family": "silicate, aluminate and oxynitride glasses", "design": {"Al": 48, "Mg": 0, "Sr": 0, "La": 0, "Y": 0, "Sc": 0, "Ta": 0, "Ti": 0, "nitrogen": 15}, "nominal_atomic_percent": {"Si": 19.72, "Al": 18.2, "O": 52.77, "N": 9.31}, "method": "One small cell of this glass, which a learned potential quenched from the melt. r²SCAN in the DFT code relaxed the atoms without spin, in a cell whose volume the potential had set, and HSE06 was run on the result. A gap lies between a cell's highest filled and lowest empty levels at Γ, so tail and defect states count. The formation energy is from the elements' crystals and O₂ and N₂ molecules, with no correction. The quench is many orders of magnitude faster than any real melt's, and the glass has no hydrogen or pores, so a deposited film may be denser or lighter. This composition may crystallise, unmix or lose nitrogen when it is really melted.", "check_against_measurements": "None of these values has been checked against measurements.", "atoms_in_the_cell": {"Al": 14, "N": 8, "O": 41, "Si": 16}, "shows_crystalline_order": false, "formation_energy_ev_per_atom": -2.635, "r2scan_gap_ev": 4.063, "hse06_gap_ev": 5.029, "relaxation": {"converged": true, "steps": 6, "energy_change_ev": -0.089, "largest_force_left_ev_per_angstrom": 0.033}, "structure_from_the_learned_potential": {"cubic_cell_side_angstrom": 10.01, "positions_angstrom": {"Al": [[7.687, 0.854, 2.555], [2.313, 7.206, 6.972], [0.097, 2.405, 0.324], [3.782, 6.122, 4.888], [9.353, 3.3, 7.859], [0.06, 8.595, 5.781], [5.355, 3.238, 4.111], [3.389, 9.402, 8.858], [4.588, 9.696, 1.92], [9.003, 8.21, 0.379], [6.11, 8.062, 3.494], [6.925, 6.76, 8.34], [3.807, 7.079, 10.001], [0.696, 6.099, 1.013]], "N": [[1.874, 2.429, 3.371], [0.529, 7.288, 6.894], [4.881, 4.631, 5.021], [0.987, 4.606, 1.964], [8.526, 2.758, 6.313], [5.295, 6.019, 9.639], [9.664, 0.134, 6.572], [0.762, 4.549, 7.817]], "O": [[4.755, 0.101, 8.11], [1.808, 2.293, 0.607], [3.645, 3.827, 1.89], [3.972, 8.791, 0.484], [3.189, 7.618, 8.425], [0.08, 1.81, 8.619], [2.337, 2.914, 6.122], [8.248, 0.795, 4.306], [1.842, 9.93, 8.338], [2.549, 0.356, 5.146], [6.502, 8.202, 7.537], [5.882, 5.494, 7.297], [3.88, 1.208, 1.735], [5.733, 6.946, 2.142], [9.749, 7.322, 1.831], [7.645, 5.196, 5.307], [5.104, 9.499, 5.617], [7.046, 3.046, 3.945], [6.068, 3.484, 9.193], [8.768, 9.473, 1.889], [8.684, 3.421, 9.629], [5.564, 6.99, 4.942], [0.327, 8.53, 4.094], [9.578, 3.895, 4.13], [2.762, 5.594, 6.349], [3.096, 7.825, 5.523], [9.408, 9.388, 9.233], [4.266, 1.983, 4.38], [8.361, 5.836, 7.914], [7.838, 7.805, 3.765], [3.632, 4.132, 8.197], [6.243, 9.699, 2.56], [9.528, 2.284, 1.996], [2.554, 6.21, 0.886], [7.074, 2.001, 1.271], [2.907, 5.948, 3.443], [7.101, 4.747, 1.247], [7.022, 0.664, 6.776], [7.485, 7.232, 0.106], [4.095, 8.802, 3.387], [0.125, 6.713, 9.517]], "Si": [[2.807, 2.35, 1.854], [8.191, 3.692, 4.936], [0.263, 0.222, 8.166], [9.159, 8.325, 3.043], [2.63, 5.085, 2.161], [0.433, 3.292, 2.928], [7.199, 3.326, 0.392], [2.703, 1.972, 4.81], [6.434, 6.196, 0.936], [8.362, 1.064, 5.919], [6.111, 5.567, 5.599], [3.687, 9.224, 4.904], [9.953, 6.114, 7.956], [2.321, 4.213, 7.137], [5.866, 9.599, 7.067], [5.122, 4.652, 8.57]]}}, "structure_relaxed_by_dft": {"cubic_cell_side_angstrom": 10.01, "positions_angstrom": {"Al": [[7.701, 0.886, 2.561], [2.319, 7.215, 6.966], [0.09, 2.365, 0.331], [3.777, 6.102, 4.882], [9.383, 3.265, 7.847], [0.047, 8.569, 5.775], [5.385, 3.172, 4.226], [3.396, 9.415, 8.844], [4.602, 9.704, 1.927], [8.984, 8.228, 0.409], [6.117, 8.079, 3.532], [6.91, 6.799, 8.343], [3.803, 7.094, 10.005], [0.674, 6.104, 1.033]], "N": [[1.885, 2.445, 3.362], [0.534, 7.288, 6.912], [4.883, 4.604, 5.047], [0.984, 4.587, 1.94], [8.564, 2.744, 6.301], [5.286, 6.032, 9.655], [9.635, 0.096, 6.579], [0.756, 4.546, 7.802]], "O": [[4.741, 0.131, 8.085], [1.791, 2.224, 0.604], [3.629, 3.817, 1.82], [3.986, 8.806, 0.475], [3.21, 7.613, 8.418], [0.093, 1.78, 8.62], [2.332, 2.914, 6.118], [8.264, 0.766, 4.3], [1.837, 9.887, 8.315], [2.534, 0.358, 5.149], [6.514, 8.24, 7.529], [5.882, 5.531, 7.302], [3.912, 1.222, 1.724], [5.77, 6.955, 2.166], [9.695, 7.305, 1.856], [7.648, 5.188, 5.316], [5.107, 9.489, 5.589], [7.064, 3.023, 3.973], [6.086, 3.509, 9.164], [8.765, 9.478, 1.902], [8.696, 3.398, 9.623], [5.552, 6.973, 4.948], [0.335, 8.546, 4.09], [9.587, 3.905, 4.124], [2.743, 5.6, 6.337], [3.078, 7.838, 5.51], [9.414, 9.394, 9.263], [4.265, 1.937, 4.389], [8.35, 5.872, 7.918], [7.843, 7.85, 3.836], [3.63, 4.152, 8.195], [6.249, 9.716, 2.581], [9.509, 2.275, 2.005], [2.548, 6.227, 0.9], [7.051, 2.02, 1.261], [2.923, 5.905, 3.429], [7.121, 4.766, 1.22], [6.999, 0.702, 6.737], [7.469, 7.262, 0.102], [4.086, 8.803, 3.381], [0.12, 6.705, 9.527]], "Si": [[2.812, 2.34, 1.839], [8.213, 3.692, 4.941], [0.262, 0.19, 8.162], [9.148, 8.342, 3.063], [2.627, 5.063, 2.138], [0.428, 3.284, 2.92], [7.202, 3.342, 0.375], [2.703, 1.972, 4.805], [6.439, 6.216, 0.939], [8.367, 1.054, 5.907], [6.111, 5.557, 5.599], [3.676, 9.234, 4.892], [9.945, 6.117, 7.963], [2.323, 4.214, 7.122], [5.855, 9.631, 7.045], [5.121, 4.674, 8.57]]}}, "run_times": ["a learned potential's quench at 7 K/ps in LAMMPS, 4 melts to a run, 4 runs (398 to 401 atoms): 3,436 to 3,701 s each on 4 vCPUs (AMD EPYC).", "a learned potential's quench of 6 small cells in LAMMPS (79 atoms): 230 s on 4 vCPUs (AMD EPYC).", "r²SCAN relaxation, 6 runs (79 to 82 atoms): 16 to 38 s each on 16 vCPUs (AMD EPYC, Intel Xeon).", "r²SCAN single point, 6 runs (79 to 82 atoms): 6 to 19 s each on 16 vCPUs (AMD EPYC, Intel Xeon).", "HSE06 single point, 6 runs (79 to 82 atoms): 13 to 27 s each on 16 vCPUs (AMD EPYC, Intel Xeon)."]}